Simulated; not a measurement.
{"property": "ideal compressive strength", "host": "InAs", "host_structure": "zinc-blende", "load": "compression along [1 1 1]", "series": ["Ideal strengths of zinc-blende InAs", "The ideal strength of zinc-blende crystals in compression along [1 1 1]"], "definition": "The crystal is shortened along [1 1 1], which is z, with its atoms and the other five stresses relaxed. The stress and strain along z count as positive in compression. The x axis is along [1 -1 0]. The ideal strength is the first peak of the true stress against the engineering strain, along a path that keeps the cell's periodicity and the symmetry that the load leaves. It is an upper bound for a crystal with no defects, and real ones usually fail far below it.", "method": "r²SCAN, PBEsol and RPBE each relaxed the crystal and followed its own path, in VASP 6.6.1 (a patched build), in a cell of 2 atoms with 4,096 k-points and Gaussian smearing of 0.1 eV. All values are from plane waves to 600 eV and the PAW datasets In_d_GW and As_d. Stresses were corrected for the basis's Pulay stress. An optimiser of ours relaxed whatever the load's symmetry leaves free, until what was left should change the stress by about 1% or 0.02 GPa, though a point, even the peak, can be some 6% high where the crystal is about to give way. The highest point was then nudged, within that symmetry, and relaxed again more tightly. A fall of under 2% or 0.03 GPa isn't counted as a peak. The peak is the highest calculated point, so its strain can be off by half a step, and its stress can be about 2% low. HSE06 is a single point at r²SCAN's peak, on 125 k-points. Its stress is the slope of its energy along that path, with r²SCAN's change to the finer mesh added, so it only estimates its own peak. The runs had no spin, and at the highest stress a start from parallel moments found no lower state. r²SCAN's path was tested near its highest stress, and further back if it was unstable there. The test took the phonons by finite displacements (Phonopy), at the 16 wavevectors of a supercell of 32 atoms with 40 k-points, and long waves in every direction from the elastic constants under that stress. It misses instabilities at other wavevectors, and any that has healed by that strain. Wavevectors are in the conventional cell's reciprocal vectors. Gaps are those on the k-mesh. There is no spin–orbit coupling, zero-point motion or temperature.", "known_errors": "Values of this sort haven't been checked against measurements. In a sample of cases, a finer k-mesh with less smearing moved most peaks by under 1%, but several metals' by up to 7%. Where a curve pauses, the mesh can also decide whether that pause counts as the first peak, and so change the value severalfold. Single points in a second code, our DFT code, on the same structures gave most peak stresses within 2%, and all over 1 GPa within 6%. Where PBEsol's peak was estimated in the same way as HSE06's, as a test, it missed that functional's own by 1% at the median, but by over 10% in a few cases.", "peak_stress_GPa": {"r2SCAN": 14.6, "PBEsol": 11.7, "RPBE": 11.8, "HSE06": 15.0}, "agreement": "The methods span 3.3 GPa, or 25% of their mean size.", "strain_at_the_peak_percent": {"r2SCAN": 22.0, "PBEsol": 20.0, "RPBE": 22.0}, "how_the_path_ends": {"r2SCAN, PBEsol and RPBE": "The stress passes through a smooth peak."}, "earlier_instability": "In r²SCAN no tested phonon or long wave is clearly unstable at a strain of 20.0%, where the stress is 98% of its highest.", "peak_stress_over_modulus_under_this_load_r2SCAN": 0.155, "unstrained_crystal": {"space_group": "F-43m (216)", "conventional_cell_to_which_the_indices_refer": {"r2SCAN": {"a_ang": 6.11}, "PBEsol": {"a_ang": 6.086}, "RPBE": {"a_ang": 6.255}}, "modulus_under_this_load_from_the_elastic_constants_r2SCAN_GPa": 94, "the_same_from_a_parabola_through_the_path's_first_three_points_r2SCAN_GPa": 92, "structure_r2SCAN": {"cell_ang": [[-2.16, -1.247, 3.528], [2.16, -1.247, 3.528], [0.0, 2.494, 3.528]], "atoms_ang": ["In 0.000 0.000 0.000", "As 0.000 0.000 2.646"]}}, "path_r2SCAN": {"columns": ["strain_percent", "stress_GPa", "energy_meV_per_atom", "volume_change_percent", "strain_along_x_percent", "strain_along_y_percent", "the_In–As_bond_that_stretches_most_ang", "gap_eV"], "rows": ["0.0 | -0.01 | 0.0 | 0.0 | 0.0 | 0.0 | 2.646 | 0.0", "0.8 | 0.74 | 0.5 | -0.4 | 0.2 | 0.2 | 2.644 | 0.0", "2.0 | 1.92 | 3.3 | -1.1 | 0.5 | 0.5 | 2.641 | 0.11", "4.0 | 3.79 | 13.5 | -2.1 | 1.0 | 1.0 | 2.638 | 0.16", "6.0 | 5.57 | 30.6 | -3.1 | 1.5 | 1.5 | 2.635 | 0.21", "8.0 | 7.33 | 54.4 | -4.1 | 2.1 | 2.1 | 2.634 | 0.16", "10.0 | 8.93 | 84.7 | -5.1 | 2.7 | 2.7 | 2.634 | 0.0", "12.0 | 10.4 | 121.2 | -6.0 | 3.3 | 3.3 | 2.636 | 0.0", "14.0 | 11.6 | 163.1 | -6.9 | 4.0 | 4.0 | 2.639 | 0.0", "16.0 | 12.6 | 210.2 | -7.8 | 4.7 | 4.7 | 2.645 | 0.0", "18.0 | 13.7 | 262.1 | -8.9 | 5.4 | 5.4 | 2.65 | 0.0", "20.0 | 14.3 | 317.6 | -9.9 | 6.1 | 6.1 | 2.661 | 0.0", "22.0 | 14.6 | 375.8 | -10.9 | 6.9 | 6.9 | 2.671 | 0.0", "24.0 | 14.5 | 434.6 | -12.0 | 7.6 | 7.6 | 2.686 | 0.0", "26.0 | 11.8 | 488.6 | -12.7 | 8.6 | 8.6 | 2.709 | 0.0"]}, "tests_of_stability_r2SCAN": {"columns": ["strain_percent", "lowest_phonon", "stiffness_of_the_softest_long_wave_GPa"], "rows": ["20.0 | 1.05 THz at q = (0.5, 0.5, 0) | 2.9"]}, "path_PBEsol_strain_percent_and_stress_GPa": "0.0 0.01; 0.8 0.71; 2.0 1.77; 4.0 3.52; 6.0 5.17; 8.0 6.66; 10.0 8.03; 12.0 9.13; 14.0 10.1; 16.0 11.1; 18.0 11.6; 20.0 11.7; 21.0 11.6; 22.0 11.0", "path_RPBE_strain_percent_and_stress_GPa": "0.0 0.0; 0.8 0.61; 2.0 1.57; 4.0 3.15; 6.0 4.68; 8.0 6.16; 10.0 7.49; 12.0 8.7; 14.0 9.57; 16.0 10.6; 18.0 11.4; 20.0 11.7; 22.0 11.8; 23.0 11.6; 24.0 10.8", "at_the_highest_stress_r2SCAN": {"space_group": "R3m (160)", "stresses_xx_yy_zz_yz_xz_xy_GPa_tension_positive": [-0.02, -0.02, -14.6, 0.0, 0.0, 0.0], "bonds_in_the_cell_with_their_lengths_unstrained_and_here_ang": ["3 In–As: 2.65 to 2.67", "1 In–As: 2.65 to 2.57"], "structure": {"cell_ang": [[-2.308, -1.333, 2.752], [2.308, -1.333, 2.752], [0.0, 2.665, 2.752]], "atoms_ang": ["In 0.000 0.000 -0.254", "As 0.000 0.000 2.318"]}}, "gaps_there_on_HSE06's_mesh_eV": {"HSE06": 0.0, "r2SCAN": 0.0}, "run_times": ["r²SCAN relaxation of the crystal, in VASP (2 atoms): 173 s on 16 vCPUs (AMD EPYC).", "r²SCAN relaxations along the path, in VASP (2 atoms): 1,160 s on 16 vCPUs (Intel Xeon).", "r²SCAN single point at the peak, and a trial of moments, in VASP (2 atoms): 364 s on 16 vCPUs (AMD EPYC).", "HSE06 single point at the peak, in VASP (2 atoms): 560 s on 32 vCPUs (AMD EPYC).", "r²SCAN single point at the peak, in VASP (2 atoms): 22 s on 16 vCPUs (Intel Xeon).", "r²SCAN phonons and stiffness of the unstrained crystal, in VASP (32 atoms): 4,674 s on 32 vCPUs (AMD EPYC).", "r²SCAN phonons and stiffness of the strained crystal, in VASP (32 atoms): 5,983 s on 32 vCPUs (Intel Xeon).", "PBEsol relaxation of the crystal, in VASP (2 atoms): 38 s on 16 vCPUs (AMD EPYC).", "PBEsol relaxations along the path, in VASP (2 atoms): 1,077 s on 16 vCPUs (Intel Xeon).", "RPBE relaxation of the crystal, in VASP (2 atoms): 62 s on 16 vCPUs (AMD EPYC).", "RPBE relaxations along the path, in VASP (2 atoms): 456 s on 16 vCPUs (AMD EPYC)."]}